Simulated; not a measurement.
{"formula": "Pb2PtCl6", "space_group": "P2_1/c", "property": "orbital make-up of the electronic states", "method": {"name": "r²SCAN+rVV10, with Löwdin's projections of the states", "program": "our DFT code", "known_error": "In our tests on 61 crystals, our DFT code and VASP agreed within 0.05 eV on a centre and 1 point on a share nine times in ten, but another choice of orbitals often changes a share by 10 to 60% of itself, and typically moves a centre by 0.1 eV, or by 0.3 for an early metal's d and 0.7 for a metal's p."}, "notes": ["Our DFT code projects the states on free atoms' orbitals, made orthogonal by Löwdin's method, and our own script averages over energy, so counts and shares are approximate.", "A shell's centre is the mean energy of the middle 80% of its filled states, over all its element's atoms, and its marks are the means around their 10% and 90% points. Its count includes its share of the bonds, so a formally empty shell has one too.", "Energies are from the valence-band top, and states are counted down to −12 eV, or −17 for Pb 6s, Pb 6p and Cl 3p. A shell may have gaps between its marks, so its centre is a mean and needn't be a level. Weight in a distant band can pull a mark far out, and the centre too.", "The shares of the highest filled and the lowest empty state are means over any states that are degenerate with them. Those within 0.3 eV can differ, since a flatter band nearby can outweigh that state.", "The rest of the states lies in shells that aren't named, such as most elements' outer s, or in no orbital, as between the atoms. Most metals' empty p shells aren't projected on, so their neighbours' counts and shares take in part of that weight.", "These states are calculated without spin–orbit coupling, which would split Pb 6p and Pt 5d.", "The remaining notes are on the crystal's structure and ground state.", "In our tests on compounds of Rh, Ir, Pd, Pt or Au with oxygen or a halogen, the gap in r²SCAN+rVV10 was typically 30 to 50% narrower than HSE06's, which may itself be too wide.", "With spin–orbit coupling a gap in r²SCAN+rVV10 is usually too narrow, so it needn't be nearer the real one than the gap without."], "values": {"filled_shells": {"Pb 6s": {"electrons_per_atom": 2.0, "centre_eV": -6.8, "lower_mark_eV": -8.2, "upper_mark_eV": -1.8}, "Pb 6p": {"electrons_per_atom": 1.2, "centre_eV": null, "lower_mark_eV": null, "upper_mark_eV": -1.7}, "Pt 5d": {"electrons_per_atom": 8.6, "centre_eV": -1.85, "lower_mark_eV": -5.2, "upper_mark_eV": -0.2}, "Cl 3p": {"electrons_per_atom": 5.4, "centre_eV": -2.92, "lower_mark_eV": -5.2, "upper_mark_eV": -1.2}}, "shares_within_0.3_eV_of_the_valence_band_top_percent": {"Pt 5d": 63, "Cl 3p": 30, "Pb 6p": 1, "Pb 6s": 1, "the rest": 5}, "shares_within_0.3_eV_of_the_conduction_band_bottom_percent": {"Pt 5d": 45, "Cl 3p": 43, "Pb 6p": 4, "the rest": 7}, "shares_of_the_highest_filled_state_percent": {"Pt 5d": 64, "Cl 3p": 27, "Pb 6p": 2, "the rest": 8}, "shares_of_the_lowest_empty_state_percent": {"Pt 5d": 44, "Cl 3p": 40, "Pb 6p": 7, "the rest": 8}}, "structure": {"cell": {"a": 8.785, "b": 6.109, "c": 8.472, "beta": 91.23}, "sites": [["Pb", "4e", 0.2765, 0.06, 0.6187], ["Pt", "2a", 0, 0, 0], ["Cl", "4e", 0.0436, 0.1918, 0.3515], ["Cl", "4e", 0.247, 0.6151, 0.462], ["Cl", "4e", 0.4348, 0.1272, 0.3302]], "relaxed_in": "r²SCAN+rVV10", "starting_structure": "a guess, made by putting other elements into another crystal's structure, and relaxing or resizing it with learned potentials"}, "ground_state": {"method": "r²SCAN+rVV10", "program": "our DFT code", "energy_above_hull_meV_per_atom": 18, "magnetic_order": "none"}, "notes_on_the_results": {"notes": ["Part of Pb 6p lies far down, among the s bands, which pull its lower mark down to −15.2 eV, and can pull its centre too, which comes out at −5.15 eV, so neither is given as a value."]}, "run_times": {"this_property": ["Our DFT code, r²SCAN+rVV10 single point with density of states (18 atoms, 36 k-points, 441-point k-mesh for the density of states): 66 s on 16 vCPUs (Intel Xeon)."]}}